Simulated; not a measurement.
{"formula": "Cs2HgTiS4", "space_group": "Fddd", "property": "band gap", "method": {"name": "HSE06, without phonons or spin–orbit coupling, but for the values that name the coupling", "program": "dft", "known_error": "In our tests on 150 semiconductors to which it gave 1 to 4 eV, HSE06 missed the measured gap by 0.3 eV on average, and was up to about 1 eV too narrow in ionic ones."}, "notes": ["HSE06's band edges were sought on its k-mesh, at points where the ground state's bands lie at or near their edges, and where its own levels pointed to a narrower gap. So a place that symmetry doesn't fix is usually taken from those bands, and is only rough.", "The change that spin–orbit coupling makes to the gap is from HSE06 made self-consistent with it.", "Coordinates of k are in the reciprocal axes of the conventional cell."], "values": {"band_gap_eV": 3.46, "gap_type": "indirect", "valence_top_at": "near k = (0.5, 0, 0.33)", "conduction_bottom_at": "Γ", "least_direct_gap_eV": 3.61, "least_direct_gap_at": "near k = (0.49, 0, 0.05)", "band_gap_with_spin_orbit_eV": 3.46, "least_direct_gap_with_spin_orbit_eV": 3.61}, "structure": {"origin_choice": 2, "cell": {"a": 5.983, "b": 13.969, "c": 24.365}, "sites": [["Cs", "16g", 0.125, 0.125, 0.4455], ["Hg", "8a", 0.125, 0.125, 0.125], ["Ti", "8b", 0.125, 0.125, 0.625], ["S", "32h", 0.0891, 0.2786, 0.929]], "relaxed_in": "r²SCAN+rVV10", "starting_structure": "a guess, made by putting other elements into another crystal's structure, and relaxing or resizing it with learned potentials"}, "ground_state": {"method": "r²SCAN+rVV10", "program": "dft", "energy_above_hull_meV_per_atom": 11, "band_gap_eV": 2.76, "band_gap_with_spin_orbit_eV": 2.76, "magnetic_order": "none"}, "run_times": {"this_property": ["HSE06 single point with band energies (16 atoms, 24 k-points, bands at 3 k-points): 21 s on 32 vCPUs (Intel Xeon).", "HSE06 single point with band energies (16 atoms, 12 k-points, bands at 2 k-points): 21 s on 16 vCPUs (Intel Xeon).", "HSE06+SOC single point with band energies (16 atoms, 12 k-points, bands at 2 k-points): 1.8 min on 32 vCPUs (Intel Xeon).", "Together these used 73 vCPU-minutes."]}}